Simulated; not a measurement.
{"series": "The (0001) films of Ru (hcp), with N on the upper face", "what_changes": "the thickness", "about": "These values are gathered from the members' own records, and the series may have further members that aren't given here. A pair of members is compared in the methods that have both. The methods disagree on it if two put it in opposite orders, each by more than any stated margin, and it's otherwise too close to tell if one is within that margin. Signs are counted likewise. A percentage is null where the mean size is within the margin. Agreement between methods doesn't show that they're right.", "quantities": [{"quantity": "the ballistic conductance per area along [11-20], in 1/(fΩ m²)", "methods_and_checks": ["Plane-wave DFT in VASP, for perfect, free-standing cuts through the crystal, relaxed in r²SCAN, and scaled to each other method's lattice. The cover has one atom in every 2 repeats of the bare film, or 7.9 per nm². It's perfectly ordered, so it changes the bands but scatters nothing. Its atoms lie 2.7 Å apart, in rows that are 4.7 Å apart and run at 60° to [11-20] and 30° to [1-100]. Sizes are nominal. The ballistic conductance counts the open channels at 300 K, and isn't a resistivity. It hasn't been checked against measurements."], "members": [{"member": "0.64 nm, of Ru6N", "r²SCAN": 1.35, "PBEsol": 1.4, "RPBE": 1.35}, {"member": "1.07 nm, of Ru10N", "r²SCAN": 1.23, "PBEsol": 1.25, "RPBE": 1.22}, {"member": "1.71 nm, of Ru16N", "r²SCAN": 1.16, "PBEsol": 1.19, "RPBE": 1.15}, {"member": "2.99 nm, of Ru28N", "r²SCAN": 1.27, "PBEsol": 1.28, "RPBE": 1.25}], "agreement": {"margin": 0.04, "all methods": {"on_each_member's_sign": {"agree": 4, "disagree": 0}, "on_each_pair's_order": {"agree": 5, "disagree": 0, "too_close_to_tell": 1}}, "PBEsol against r²SCAN": {"on_each_member's_sign": {"agree": 4, "disagree": 0}, "on_each_pair's_order": {"agree": 5, "disagree": 0, "too_close_to_tell": 1}, "mean_difference": 0.0275, "mean_absolute_difference_as_percent_of_the_mean_size": 2.2, "mean_absolute_difference_in_changes_between_members_as_percent_of_their_mean_size": 21.3}, "RPBE against r²SCAN": {"on_each_member's_sign": {"agree": 4, "disagree": 0}, "on_each_pair's_order": {"agree": 5, "disagree": 0, "too_close_to_tell": 1}, "mean_difference": -0.01, "mean_absolute_difference_as_percent_of_the_mean_size": 0.8, "mean_absolute_difference_in_changes_between_members_as_percent_of_their_mean_size": 9.8}}}, {"quantity": "the ballistic conductance per area along [1-100], in 1/(fΩ m²)", "methods_and_checks": ["Plane-wave DFT in VASP, for perfect, free-standing cuts through the crystal, relaxed in r²SCAN, and scaled to each other method's lattice. The cover has one atom in every 2 repeats of the bare film, or 7.9 per nm². It's perfectly ordered, so it changes the bands but scatters nothing. Its atoms lie 2.7 Å apart, in rows that are 4.7 Å apart and run at 60° to [11-20] and 30° to [1-100]. Sizes are nominal. The ballistic conductance counts the open channels at 300 K, and isn't a resistivity. It hasn't been checked against measurements."], "members": [{"member": "0.64 nm, of Ru6N", "r²SCAN": 1.49, "PBEsol": 1.53, "RPBE": 1.48}, {"member": "1.07 nm, of Ru10N", "r²SCAN": 1.35, "PBEsol": 1.38, "RPBE": 1.34}, {"member": "1.71 nm, of Ru16N", "r²SCAN": 1.29, "PBEsol": 1.32, "RPBE": 1.28}, {"member": "2.99 nm, of Ru28N", "r²SCAN": 1.32, "PBEsol": 1.33, "RPBE": 1.3}], "agreement": {"margin": 0.04, "all methods": {"on_each_member's_sign": {"agree": 4, "disagree": 0}, "on_each_pair's_order": {"agree": 4, "disagree": 0, "too_close_to_tell": 2}}, "PBEsol against r²SCAN": {"on_each_member's_sign": {"agree": 4, "disagree": 0}, "on_each_pair's_order": {"agree": 4, "disagree": 0, "too_close_to_tell": 2}, "mean_difference": 0.0275, "mean_absolute_difference_as_percent_of_the_mean_size": 2.0, "mean_absolute_difference_in_changes_between_members_as_percent_of_their_mean_size": 14.3}, "RPBE against r²SCAN": {"on_each_member's_sign": {"agree": 4, "disagree": 0}, "on_each_pair's_order": {"agree": 4, "disagree": 0, "too_close_to_tell": 2}, "mean_difference": -0.0125, "mean_absolute_difference_as_percent_of_the_mean_size": 0.9, "mean_absolute_difference_in_changes_between_members_as_percent_of_their_mean_size": 4.8}}}, {"quantity": "the adsorption energy over half a molecule, in eV", "methods_and_checks": ["Plane-wave DFT in VASP, for perfect, free-standing cuts through the crystal, relaxed in r²SCAN, and scaled to each other method's lattice. The cover has one atom in every 2 repeats of the bare film, or 7.9 per nm². It's perfectly ordered, so it changes the bands but scatters nothing. Its atoms lie 2.7 Å apart, in rows that are 4.7 Å apart and run at 60° to [11-20] and 30° to [1-100]. Sizes are nominal. The ballistic conductance counts the open channels at 300 K, and isn't a resistivity. It hasn't been checked against measurements."], "members": [{"member": "0.64 nm, of Ru6N", "r²SCAN": -0.43, "PBEsol": -0.62, "RPBE": -0.07}, {"member": "1.07 nm, of Ru10N", "r²SCAN": -0.73, "PBEsol": -0.92, "RPBE": -0.34}, {"member": "1.71 nm, of Ru16N", "r²SCAN": -0.67, "PBEsol": -0.86, "RPBE": -0.29}, {"member": "2.99 nm, of Ru28N", "r²SCAN": -0.66, "PBEsol": -0.85, "RPBE": -0.29}], "agreement": {"margin": 0.03, "all methods": {"on_each_member's_sign": {"agree": 4, "disagree": 0}, "on_each_pair's_order": {"agree": 5, "disagree": 0, "too_close_to_tell": 1}}, "PBEsol against r²SCAN": {"on_each_member's_sign": {"agree": 4, "disagree": 0}, "on_each_pair's_order": {"agree": 5, "disagree": 0, "too_close_to_tell": 1}, "mean_difference": -0.19, "mean_absolute_difference_as_percent_of_the_mean_size": 30.5, "mean_absolute_difference_in_changes_between_members_as_percent_of_their_mean_size": 0.0}, "RPBE against r²SCAN": {"on_each_member's_sign": {"agree": 4, "disagree": 0}, "on_each_pair's_order": {"agree": 5, "disagree": 0, "too_close_to_tell": 1}, "mean_difference": 0.375, "mean_absolute_difference_as_percent_of_the_mean_size": 60.2, "mean_absolute_difference_in_changes_between_members_as_percent_of_their_mean_size": 11.0}}}]}